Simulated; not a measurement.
{"subject": "Diffusion of H along the coincidence interface of Ru(0001) with TiN(001)", "series": ["Solutes and the host's own atoms diffusing along the coincidence interface of Ru(0001) with TiN(001), in which the moving element changes", "Diffusion of H along interfaces of Ru (hcp), in which the liner or cap changes"], "method": "Plane-wave PAW r²SCAN, at a cutoff of 510 eV, with no spin–orbit coupling, zero-point energy, tunnelling or entropy. The periodic cell has 184 sites and one defect, 9.8 Å from its images. Its size is fixed, as are the atoms at its second interface, 12.9 Å away through the Ru and 8.6 Å on the other side. The perfect crystal's cell has 96 sites, and meshes that are about as dense. A learned potential proposed the defect's forms and the hops between them, some of several atoms at once, from 4.5 Å into the Ru, where heights are negative, to 1.0 Å beyond the interface. The guest wasn't tried on the sites of the TiN or inside that, where it may lie lower. An optimiser of ours then relaxed on r²SCAN's forces the forms that might be lowest, and the forms and saddles of the lowest routes, aiming at 0.03 eV/Å, on 4 k-points and with a Gaussian smearing of 0.25 eV. Those runs had no spin. Hops in which atoms pass from site to site in a ring round the cell were left out. Each relaxed hop was traced from end to end, in steps that move no atom by more than about 0.7 Å, so a short one may have no points but its ends and its top. No frequencies were calculated. Each energy is a single point on 26 k-points, with a search for lower electronic states, extrapolated from a smearing of 0.15 eV. There the program solves a few k-points and interpolates to the rest, and the search's trials take a coarser mesh. The other methods are such single points on r²SCAN's deciding structures, on 26 k-points, scaled to their own volume of Ru: PBEsol (480 eV, lengths × 0.9954) and RPBE (480 eV, lengths × 1.0116). Lengths, charges and moments are r²SCAN's. A route is a chain of hops that carries H on without end, at least partly along the named direction, and its migration barrier is its highest point over that defect's lowest form. Each activation energy counts from the lowest state in its own cell, so where the interface binds the mover it can have a higher one than the crystal and still carry more. An activation energy adds the cost of forming that defect from the lowest state of H in the same cell, with the host's atoms taken from or given to the perfect crystal. H was made to travel only as an interstitial.", "known_errors": "In random cases without a gap, a second search, twice as hard and on another potential, changed the easiest direction's value by 0.03 eV on average (2% of the mean value), and by over 0.1 eV in 4 of 32, and the other direction's by 0.02 eV on average (1% of the mean value), and by over 0.1 eV in 3 of 32. In tests, mostly of metals' grain boundaries, a new search in a cell of about twice the area changed the easiest direction's value by 0.15 eV on average (8% of the mean value), and by over 0.1 eV in 7 of 12, and the other direction's by 0.13 eV on average (6% of the mean value), and by over 0.1 eV in 3 of 11. One ordered boundary or interface at 0 K isn't a real one, which is more disordered and has many routes.", "lab_check": "This sort missed its lab check, of activation energies along wires' interfaces. Differences between liners or caps were off by 0.39 eV, or 128% of their measured size. Real liners and caps are often amorphous, and ours are crystals.", "clean_interface": {"method": "r²SCAN", "surface_cells_of_wire_and_partner": [16, 11], "angle_between_their_shortest_lattice_vectors_deg": 4.3, "wire_strain_percent": 0, "partner_principal_strains_percent": [3.1, -0.2], "wire_thickness_A": 12.9, "partner_thickness_A": 8.6, "wire_atoms_in_a_full_layer": 16, "wire_atoms_added_at_the_interface": 0, "wires_outer_layers": [{"atoms": 16, "spacing_from_the_partners_first_layer_A": 2.24}], "pairs_across_the_interface": {"Ru-N": {"shortest_A": 2.16, "within_2.6_A": {"pairs_per_nm2": 9.9, "mean_A": 2.26}}, "Ru-Ti": {"shortest_A": 2.44, "within_3.67_A": {"pairs_per_nm2": 48.4, "mean_A": 3.01}}}, "work_of_separation_J_m2": 2.11, "work_of_parting_one_layer_within_the_wire_J_m2": 4.99, "found_by": "learned potentials' searches over translations and the number of the wire's atoms, with the lowest forms relaxed in r²SCAN. The orientation and termination were chosen, and the interface was kept sharp."}, "in_the_perfect_crystal": [{"defect": "H on a site", "searched": {"PET-MAD": {"starts": 5, "forms": 1}, "r²SCAN": {"forms": 1}}, "forms": [{"form": "A", "H": {"neighbours_A": {"Ru": [1.92, 1.93, 1.98, 1.98, 2.4]}, "next_atom_beyond_those_A": 3.05, "Voronoi_volume_A3": 11.5, "from_the_nearest_Ru_site_A": 1.4, "Bader_charge_e": -0.18}, "over_the_lowest_form_eV": {"r²SCAN": 0.0}}], "lowest_form_over_the_lowest_state_of_H_here_eV": {"r²SCAN": 2.39, "PBEsol": 2.6, "RPBE": 2.27}}, {"defect": "H as an interstitial", "searched": {"PET-MAD": {"starts": 23, "forms": 2, "paths": 16}, "r²SCAN": {"forms": 1, "paths": 1}}, "forms": [{"form": "A", "H": {"neighbours_A": {"Ru": [1.93, 1.93, 1.93, 1.93, 1.93, 1.93]}, "next_atom_beyond_those_A": 3.31, "Voronoi_volume_A3": 7.2, "Bader_charge_e": -0.23}, "over_the_lowest_form_eV": {"r²SCAN": 0.0}}], "lowest_form_over_the_lowest_state_of_H_here_eV": {"r²SCAN": 0.0, "PBEsol": 0.0, "RPBE": 0.0}, "main_hops": [{"hop": 1, "between_forms": ["A", "A"], "atoms_that_move_A": [["H", 2.13]], "H_at_the_top": {"neighbours_A": {"Ru": [1.67, 1.67, 1.67]}, "next_atom_beyond_those_A": 2.65, "Voronoi_volume_A3": 8.2, "Bader_charge_e": -0.23}, "top_over_its_two_ends_eV": {"r²SCAN": [0.52, 0.52]}, "top_over_the_lowest_form_eV": {"r²SCAN": 0.52}}], "lowest_route_in_any_direction": {"hops_in_a_repeat": 2, "repeat_A": 4.26, "highest_hop": 1, "migration_barrier_eV": {"r²SCAN": 0.52, "PBEsol": 0.58, "RPBE": 0.49}}}], "at_the_interface": [{"defect": "H on a site", "searched": {"PET-MAD": {"starts": 48, "forms": 35}, "r²SCAN": {"forms": 4}}, "forms": [{"form": "A", "H": {"height_A": -1.37, "neighbours_A": {"Ru": [1.85, 1.85, 1.95]}, "next_atom_beyond_those_A": 2.53, "Voronoi_volume_A3": 11.8, "from_the_nearest_Ru_site_A": 1.12, "Bader_charge_e": -0.28}, "over_the_lowest_form_eV": {"r²SCAN": 0.0}}, {"form": "B", "H": {"height_A": -1.44, "neighbours_A": {"Ru": [1.85, 1.85, 1.91]}, "next_atom_beyond_those_A": 2.69, "Voronoi_volume_A3": 11.7, "from_the_nearest_Ru_site_A": 1.07, "Bader_charge_e": -0.27}, "over_the_lowest_form_eV": {"r²SCAN": 0.06}}], "lowest_form_over_the_lowest_state_of_H_here_eV": {"r²SCAN": 0.11, "PBEsol": 0.18, "RPBE": 0.1}}, {"defect": "H as an interstitial", "searched": {"PET-MAD": {"starts": 224, "forms": 93, "paths": 668}, "r²SCAN": {"forms": 15, "paths": 8, "further_tops_looked_at": 14}}, "forms": [{"form": "A", "H": {"height_A": -1.93, "neighbours_A": {"Ru": [1.89, 1.92, 1.92, 1.93, 2.05, 2.12]}, "next_atom_beyond_those_A": 3.17, "Voronoi_volume_A3": 7.7, "Bader_charge_e": -0.21}, "over_the_lowest_form_eV": {"r²SCAN": 0.0}}, {"form": "B", "H": {"height_A": -1.99, "neighbours_A": {"Ru": [1.83, 1.94, 1.94, 1.95, 1.96, 2.17]}, "next_atom_beyond_those_A": 3.21, "Voronoi_volume_A3": 7.6, "Bader_charge_e": -0.23}, "over_the_lowest_form_eV": {"r²SCAN": 0.04}}, {"form": "C", "H": {"height_A": -1.97, "neighbours_A": {"Ru": [1.88, 1.93, 1.95, 1.95, 1.98, 2.1]}, "next_atom_beyond_those_A": 3.21, "Voronoi_volume_A3": 7.6, "Bader_charge_e": -0.21}, "over_the_lowest_form_eV": {"r²SCAN": 0.05}}, {"form": "D", "H": {"height_A": -1.99, "neighbours_A": {"Ru": [1.85, 1.92, 1.93, 1.96, 1.99, 2.13]}, "next_atom_beyond_those_A": 3.22, "Voronoi_volume_A3": 7.6, "Bader_charge_e": -0.22}, "over_the_lowest_form_eV": {"r²SCAN": 0.05}}, {"form": "E", "H": {"height_A": -1.98, "neighbours_A": {"Ru": [1.84, 1.91, 1.92, 1.93, 1.99, 2.2]}, "next_atom_beyond_those_A": 3.19, "Voronoi_volume_A3": 7.6, "Bader_charge_e": -0.21}, "over_the_lowest_form_eV": {"r²SCAN": 0.07}}, {"form": "F", "H": {"height_A": -1.38, "neighbours_A": {"Ru": [1.77, 1.81, 1.83, 1.87]}, "next_atom_beyond_those_A": 2.54, "Voronoi_volume_A3": 8.7, "Bader_charge_e": -0.3}, "over_the_lowest_form_eV": {"r²SCAN": 0.08}}, {"form": "G", "H": {"height_A": -1.38, "neighbours_A": {"Ru": [1.77, 1.81, 1.82, 1.85]}, "next_atom_beyond_those_A": 2.6, "Voronoi_volume_A3": 8.7, "Bader_charge_e": -0.28}, "over_the_lowest_form_eV": {"r²SCAN": 0.11}}, {"form": "H", "H": {"height_A": -1.46, "neighbours_A": {"Ru": [1.79, 1.79, 1.81, 1.83]}, "next_atom_beyond_those_A": 2.61, "Voronoi_volume_A3": 8.7, "Bader_charge_e": -0.29}, "over_the_lowest_form_eV": {"r²SCAN": 0.17}}], "lowest_form_over_the_lowest_state_of_H_here_eV": {"r²SCAN": 0.0, "PBEsol": 0.0, "RPBE": 0.0}, "main_hops": [{"hop": 1, "between_forms": ["G", "A"], "atoms_that_move_A": [["H", 1.78]], "H_at_the_top": {"height_A": -1.68, "neighbours_A": {"Ru": [1.69, 1.72, 1.74]}, "next_atom_beyond_those_A": 2.49, "Voronoi_volume_A3": 8.8, "Bader_charge_e": -0.24}, "top_over_its_two_ends_eV": {"r²SCAN": [0.26, 0.37]}, "top_over_the_lowest_form_eV": {"r²SCAN": 0.37}}, {"hop": 2, "between_forms": ["F", "B"], "atoms_that_move_A": [["H", 1.71]], "H_at_the_top": {"height_A": -1.67, "neighbours_A": {"Ru": [1.68, 1.73, 1.74]}, "next_atom_beyond_those_A": 2.46, "Voronoi_volume_A3": 8.7, "Bader_charge_e": -0.25}, "top_over_its_two_ends_eV": {"r²SCAN": [0.33, 0.37]}, "top_over_the_lowest_form_eV": {"r²SCAN": 0.41}}, {"hop": 3, "between_forms": ["H", "D"], "atoms_that_move_A": [["H", 1.73]], "H_at_the_top": {"height_A": -1.71, "neighbours_A": {"Ru": [1.68, 1.73, 1.73]}, "next_atom_beyond_those_A": 2.41, "Voronoi_volume_A3": 8.7, "Bader_charge_e": -0.25}, "top_over_its_two_ends_eV": {"r²SCAN": [0.26, 0.38]}, "top_over_the_lowest_form_eV": {"r²SCAN": 0.43}}, {"hop": 4, "between_forms": ["G", "C"], "atoms_that_move_A": [["H", 1.8]], "H_at_the_top": {"height_A": -1.68, "neighbours_A": {"Ru": [1.69, 1.72, 1.72]}, "next_atom_beyond_those_A": 2.46, "Voronoi_volume_A3": 8.8, "Bader_charge_e": -0.24}, "top_over_its_two_ends_eV": {"r²SCAN": [0.34, 0.41]}, "top_over_the_lowest_form_eV": {"r²SCAN": 0.45}}], "lowest_route_along_[2-1-10]": {"hops_in_a_repeat": 8, "repeat_A": {"[2-1-10]": 2.7, "[01-10]": 9.37}, "highest_hop": 4, "migration_barrier_eV": {"r²SCAN": 0.45, "PBEsol": 0.52, "RPBE": 0.42}}, "lowest_route_along_[01-10]": {"hops_in_a_repeat": 8, "repeat_A": {"[2-1-10]": 2.7, "[01-10]": 9.37}, "highest_hop": 4, "migration_barrier_eV": {"r²SCAN": 0.45, "PBEsol": 0.52, "RPBE": 0.42}}}], "result": {"in the perfect crystal": {"carried_in_r²SCAN_by": "H as an interstitial", "activation_energy_eV": {"r²SCAN": 0.52, "PBEsol": 0.58, "RPBE": 0.49}}, "along [2-1-10]": {"carried_in_r²SCAN_by": "H as an interstitial", "activation_energy_eV": {"r²SCAN": 0.45, "PBEsol": 0.52, "RPBE": 0.42}}, "along [01-10]": {"carried_in_r²SCAN_by": "H as an interstitial", "activation_energy_eV": {"r²SCAN": 0.45, "PBEsol": 0.52, "RPBE": 0.42}}, "segregation_energy_eV_negative_if_bound": {"r²SCAN": -0.14, "PBEsol": -0.14, "RPBE": -0.13}, "easiest_top_over_the_lowest_state_in_the_perfect_crystal_eV": {"r²SCAN": 0.31, "PBEsol": 0.37, "RPBE": 0.28}, "easiest_direction_less_the_perfect_crystal_eV": {"r²SCAN": -0.07, "PBEsol": -0.07, "RPBE": -0.08}, "agreement": "The methods agree on the sign. In r²SCAN, PBEsol and RPBE the activation energy is lower along the interface. They span 0.01 eV, or 12% of the largest.", "with_the_segregation_energy_counted": {"about": "That difference plus the segregation energy is the change in the activation energy of the flux of H, while it's dilute and in equilibrium with the perfect crystal. A strongly bound one soon fills its sites, and then gains less.", "easiest_direction_less_the_perfect_crystal_eV": {"r²SCAN": -0.21, "PBEsol": -0.21, "RPBE": -0.21}, "agreement": "The methods agree on the sign. In r²SCAN, PBEsol and RPBE that flux has a lower activation energy along the interface. They span 0.00 eV, or 0% of the largest."}, "log10_rates": {"about": "The common logarithm of (kT/h) exp(−E/kT), per second, with that activation energy as E. The prefactor is assumed, and entropies and correlation are left out, so it may be off by a few powers of ten.", "at_100_C": {"easiest direction": {"r²SCAN": 6.8, "PBEsol": 5.9, "RPBE": 7.2, "spread": 1.3}, "perfect crystal": {"r²SCAN": 5.9, "PBEsol": 5.1, "RPBE": 6.3, "spread": 1.2}}, "at_400_C": {"easiest direction": {"r²SCAN": 9.8, "PBEsol": 9.3, "RPBE": 10.0, "spread": 0.7}, "perfect crystal": {"r²SCAN": 9.3, "PBEsol": 8.8, "RPBE": 9.5, "spread": 0.7}}}}, "structures": {"of": "H as an interstitial, at the interface, relaxed in r²SCAN", "cell_A": [[-2.7043, 9.368, 0.0], [-10.8172, 0.0, 0.0], [-0.429, -0.5017, 21.4518]], "interface_at_z_A": 10.73, "symbols": "Ru Ru Ru Ru Ru Ru Ru Ru Ru Ru Ru Ru Ru Ru Ru Ru Ti N Ti N Ti N Ti N Ti N Ti N Ti N Ti N Ti N Ti N Ti N Ru Ru Ru Ru Ru Ru Ru Ru Ru Ru Ru Ru Ru Ru Ru Ru Ru Ru Ru Ru Ru Ru Ru Ru Ru Ru Ru Ru Ru Ru Ru Ru Ru Ru Ru Ru Ru Ru Ru Ru Ru Ru Ru Ru Ru Ru Ru Ru Ru Ru Ru Ru Ru Ru Ru Ru Ru Ru Ru Ru Ru Ru Ru Ru Ru Ru Ru Ru Ru Ru Ru Ru Ru Ru Ru Ru Ru Ru Ru Ru Ti N Ti N Ti N Ti N Ti N Ti N Ti N Ti N Ti N Ti N Ti N Ti N Ti N Ti N Ti N Ti N Ti N Ti N Ti N Ti N Ti N Ti N Ti N Ti N Ti N Ti N Ti N Ti N Ti N Ti N Ti N Ti N Ti N H", "lowest_form_A": [[4.21, -9.48, 20.6], [2.86, -7.13, 20.67], [1.54, -4.8, 20.66], [0.24, -2.45, 20.57], [6.92, -9.58, 20.25], [5.55, -7.2, 20.24], [4.14, -4.85, 20.28], [2.8, -2.48, 20.44], [9.62, -9.33, 20.28], [8.22, -7.12, 20.42], [6.9, -4.86, 20.42], [5.57, -2.59, 20.28], [12.5, -9.46, 20.39], [11.12, -7.08, 20.3], [9.69, -4.71, 20.25], [8.29, -2.31, 20.24], [7.96, -3.87, 18.14], [10.02, -4.31, 18.15], [10.36, -2.06, 18.19], [1.72, -2.54, 18.2], [9.64, -6.42, 18.14], [11.72, -6.84, 18.18], [1.25, -4.62, 18.24], [3.47, -5.07, 18.18], [3.83, -2.99, 18.15], [5.86, -3.33, 18.13], [11.35, -8.9, 18.15], [2.63, -9.38, 18.21], [3.11, -7.28, 18.24], [5.17, -7.6, 18.15], [5.55, -5.48, 18.12], [7.59, -5.95, 18.1], [2.13, -0.48, 18.2], [4.16, -0.77, 18.13], [7.23, -8.03, 18.11], [9.32, -8.57, 18.14], [6.25, -1.27, 18.12], [8.32, -1.77, 18.13], [3.3, -8.19, 1.2], [1.93, -5.86, 1.2], [11.4, -3.51, 1.14], [10.06, -1.17, 1.06], [6.05, -8.2, 1.06], [4.7, -5.84, 1.12], [3.34, -3.5, 1.15], [1.96, -1.16, 1.18], [8.72, -8.2, 0.98], [7.36, -5.87, 1.04], [6.02, -3.54, 1.01], [4.68, -1.2, 1.0], [11.44, -8.2, 1.02], [10.08, -5.84, 1.04], [8.72, -3.48, 1.01], [7.37, -1.14, 0.95], [4.67, -8.97, 3.25], [3.32, -6.63, 3.26], [1.96, -4.28, 3.25], [0.59, -1.95, 3.25], [7.38, -8.99, 3.16], [6.02, -6.64, 3.18], [4.67, -4.29, 3.19], [3.32, -1.94, 3.21], [10.07, -8.98, 3.17], [8.73, -6.64, 3.18], [7.38, -4.29, 3.18], [6.03, -1.95, 3.16], [12.76, -8.99, 3.23], [11.4, -6.65, 3.21], [10.05, -4.3, 3.19], [8.71, -1.95, 3.17], [3.3, -8.2, 5.38], [1.94, -5.86, 5.36], [11.42, -3.51, 5.37], [10.07, -1.17, 5.38], [6.01, -8.2, 5.33], [4.66, -5.85, 5.35], [3.3, -3.5, 5.36], [1.94, -1.16, 5.38], [8.74, -8.2, 5.29], [7.37, -5.86, 5.29], [6.02, -3.52, 5.28], [4.66, -1.18, 5.29], [11.43, -8.19, 5.37], [10.09, -5.84, 5.36], [8.75, -3.49, 5.33], [7.39, -1.16, 5.31], [4.64, -8.95, 7.54], [3.32, -6.61, 7.53], [1.97, -4.28, 7.5], [0.61, -1.95, 7.56], [7.37, -8.99, 7.36], [5.99, -6.65, 7.39], [4.64, -4.3, 7.42], [3.27, -1.94, 7.47], [10.07, -8.97, 7.48], [8.75, -6.64, 7.4], [7.4, -4.29, 7.35], [6.03, -1.96, 7.35], [12.79, -8.99, 7.57], [11.42, -6.65, 7.53], [10.07, -4.3, 7.52], [8.71, -1.98, 7.5], [3.35, -8.05, 9.72], [2.0, -5.8, 9.57], [11.51, -3.53, 9.58], [10.13, -1.34, 9.79], [6.09, -8.16, 9.53], [4.76, -5.79, 9.72], [3.36, -3.45, 9.76], [1.98, -1.07, 9.76], [8.65, -8.19, 9.44], [7.36, -5.85, 9.34], [6.04, -3.52, 9.33], [4.66, -1.16, 9.38], [11.43, -8.28, 9.8], [10.04, -5.93, 9.75], [8.6, -3.58, 9.73], [7.17, -1.19, 9.7], [1.7, -2.6, 11.9], [3.76, -3.02, 11.85], [4.09, -0.76, 11.8], [6.3, -1.24, 11.8], [3.37, -5.14, 11.88], [5.45, -5.55, 11.82], [5.81, -3.33, 11.75], [8.02, -3.79, 11.83], [8.39, -1.73, 11.87], [10.42, -2.05, 11.88], [5.1, -7.63, 11.85], [7.21, -8.08, 11.8], [7.68, -5.99, 11.77], [9.72, -6.31, 11.86], [10.1, -4.21, 11.86], [1.33, -4.67, 11.92], [9.39, -8.55, 11.82], [11.43, -8.84, 11.89], [11.78, -6.73, 11.88], [3.06, -7.29, 11.88], [2.67, -9.35, 11.88], [2.06, -0.49, 11.87], [3.79, -2.98, 13.95], [5.88, -3.4, 13.9], [6.24, -1.28, 13.92], [8.34, -1.69, 13.95], [5.51, -5.5, 13.91], [7.59, -5.94, 13.89], [7.96, -3.84, 13.92], [10.06, -4.24, 13.96], [10.43, -2.08, 13.99], [1.7, -2.55, 13.97], [7.22, -8.06, 13.93], [9.32, -8.5, 13.92], [9.69, -6.37, 13.95], [11.78, -6.79, 13.98], [1.33, -4.66, 14.0], [3.42, -5.11, 13.97], [11.41, -8.9, 13.96], [2.68, -9.35, 13.98], [3.05, -7.26, 13.99], [5.14, -7.66, 13.94], [2.07, -0.45, 13.97], [4.16, -0.84, 13.92], [5.88, -3.36, 16.02], [7.96, -3.83, 16.04], [8.33, -1.72, 16.05], [10.43, -2.12, 16.09], [7.6, -5.95, 16.01], [9.68, -6.38, 16.05], [10.05, -4.25, 16.07], [1.33, -4.68, 16.12], [1.7, -2.56, 16.08], [3.79, -2.96, 16.06], [9.32, -8.54, 16.02], [11.41, -8.94, 16.06], [11.78, -6.78, 16.1], [3.05, -7.22, 16.11], [3.41, -5.12, 16.09], [5.51, -5.51, 16.03], [2.68, -9.34, 16.08], [2.06, -0.41, 16.09], [5.14, -7.64, 16.05], [7.23, -8.07, 16.03], [4.16, -0.8, 16.03], [6.24, -1.27, 16.03], [8.73, -0.55, 8.79]], "top_of_the_easiest_route_A": [[4.21, -9.48, 20.6], [2.86, -7.13, 20.67], [1.54, -4.8, 20.66], [0.24, -2.45, 20.57], [6.92, -9.58, 20.25], [5.55, -7.2, 20.24], [4.14, -4.85, 20.28], [2.8, -2.48, 20.44], [9.62, -9.33, 20.28], [8.22, -7.12, 20.42], [6.9, -4.86, 20.42], [5.57, -2.59, 20.28], [12.5, -9.46, 20.39], [11.12, -7.08, 20.3], [9.69, -4.71, 20.25], [8.29, -2.31, 20.24], [7.96, -3.87, 18.14], [10.02, -4.31, 18.15], [10.36, -2.06, 18.19], [1.72, -2.54, 18.2], [9.64, -6.42, 18.14], [11.72, -6.84, 18.18], [1.25, -4.62, 18.24], [3.47, -5.07, 18.18], [3.83, -2.99, 18.15], [5.86, -3.33, 18.13], [11.35, -8.9, 18.15], [2.63, -9.38, 18.21], [3.11, -7.28, 18.24], [5.17, -7.6, 18.15], [5.55, -5.48, 18.12], [7.59, -5.95, 18.1], [2.13, -0.48, 18.2], [4.16, -0.77, 18.13], [7.23, -8.03, 18.11], [9.32, -8.57, 18.14], [6.25, -1.27, 18.12], [8.32, -1.77, 18.13], [3.31, -8.19, 1.2], [1.93, -5.86, 1.19], [11.4, -3.51, 1.14], [10.06, -1.17, 1.05], [6.06, -8.2, 1.06], [4.7, -5.84, 1.12], [3.35, -3.5, 1.15], [1.97, -1.16, 1.18], [8.73, -8.2, 0.98], [7.36, -5.87, 1.04], [6.02, -3.54, 1.01], [4.69, -1.2, 1.0], [11.44, -8.2, 1.02], [10.08, -5.84, 1.03], [8.73, -3.48, 1.01], [7.37, -1.14, 0.95], [4.68, -8.97, 3.25], [3.32, -6.62, 3.26], [1.97, -4.28, 3.25], [0.6, -1.95, 3.25], [7.39, -8.98, 3.16], [6.03, -6.64, 3.18], [4.68, -4.29, 3.2], [3.33, -1.94, 3.21], [10.08, -8.98, 3.16], [8.74, -6.64, 3.18], [7.39, -4.29, 3.18], [6.04, -1.95, 3.15], [12.76, -8.99, 3.22], [11.41, -6.65, 3.2], [10.06, -4.3, 3.19], [8.72, -1.95, 3.17], [3.32, -8.2, 5.37], [1.96, -5.85, 5.36], [11.43, -3.51, 5.37], [10.08, -1.19, 5.35], [6.02, -8.2, 5.33], [4.67, -5.86, 5.35], [3.32, -3.5, 5.36], [1.96, -1.16, 5.38], [8.75, -8.2, 5.29], [7.38, -5.87, 5.29], [6.03, -3.52, 5.28], [4.67, -1.18, 5.29], [11.44, -8.19, 5.36], [10.11, -5.84, 5.36], [8.76, -3.49, 5.34], [7.4, -1.16, 5.3], [4.66, -8.94, 7.54], [3.34, -6.61, 7.54], [1.99, -4.27, 7.5], [0.61, -1.94, 7.56], [7.38, -8.98, 7.36], [6.0, -6.64, 7.4], [4.65, -4.3, 7.43], [3.29, -1.94, 7.48], [10.1, -8.98, 7.47], [8.77, -6.64, 7.39], [7.41, -4.29, 7.35], [6.04, -1.95, 7.34], [12.79, -9.03, 7.46], [11.43, -6.66, 7.52], [10.08, -4.3, 7.51], [8.73, -1.95, 7.53], [3.49, -7.99, 9.84], [2.02, -5.78, 9.57], [11.53, -3.52, 9.58], [10.11, -1.36, 9.75], [6.13, -8.16, 9.55], [4.8, -5.76, 9.73], [3.37, -3.44, 9.76], [1.99, -1.06, 9.74], [8.71, -8.19, 9.42], [7.39, -5.84, 9.33], [6.06, -3.5, 9.33], [4.71, -1.15, 9.4], [11.35, -8.32, 9.86], [10.05, -5.92, 9.75], [8.61, -3.56, 9.7], [7.24, -1.19, 9.6], [1.69, -2.6, 11.9], [3.74, -3.02, 11.86], [4.08, -0.78, 11.81], [6.28, -1.24, 11.81], [3.36, -5.14, 11.89], [5.45, -5.55, 11.83], [5.8, -3.35, 11.76], [8.01, -3.78, 11.82], [8.36, -1.72, 11.86], [10.4, -2.05, 11.87], [5.12, -7.62, 11.89], [7.19, -8.08, 11.81], [7.67, -5.97, 11.77], [9.71, -6.31, 11.86], [10.09, -4.2, 11.86], [1.32, -4.67, 11.92], [9.35, -8.56, 11.84], [11.41, -8.86, 11.91], [11.76, -6.74, 11.88], [3.06, -7.28, 11.9], [2.66, -9.35, 11.88], [2.05, -0.5, 11.88], [3.78, -2.98, 13.95], [5.87, -3.39, 13.9], [6.23, -1.28, 13.93], [8.33, -1.69, 13.94], [5.51, -5.49, 13.92], [7.59, -5.94, 13.9], [7.96, -3.84, 13.92], [10.05, -4.23, 13.96], [10.42, -2.08, 13.99], [1.69, -2.55, 13.97], [7.22, -8.06, 13.94], [9.3, -8.5, 13.92], [9.68, -6.36, 13.95], [11.77, -6.79, 13.98], [1.32, -4.66, 14.0], [3.41, -5.11, 13.98], [11.4, -8.9, 13.96], [2.68, -9.36, 13.97], [3.04, -7.26, 13.99], [5.13, -7.65, 13.96], [2.06, -0.45, 13.97], [4.15, -0.84, 13.92], [5.87, -3.36, 16.02], [7.96, -3.82, 16.04], [8.33, -1.72, 16.05], [10.42, -2.12, 16.09], [7.59, -5.95, 16.01], [9.68, -6.38, 16.05], [10.05, -4.25, 16.07], [1.33, -4.68, 16.12], [1.7, -2.56, 16.08], [3.78, -2.96, 16.06], [9.31, -8.54, 16.02], [11.4, -8.94, 16.06], [11.77, -6.78, 16.1], [3.04, -7.23, 16.11], [3.4, -5.12, 16.1], [5.5, -5.51, 16.04], [2.68, -9.35, 16.09], [2.06, -0.41, 16.09], [5.13, -7.64, 16.06], [7.22, -8.07, 16.04], [4.15, -0.8, 16.04], [6.24, -1.27, 16.04], [12.83, -8.38, 9.05]]}, "run_times": ["search for forms and paths on the learned potential PET-MAD, 13 runs (96 to 185 atoms): 2 to 980 s each on 8 vCPUs (AMD EPYC, Intel Xeon).", "search for forms and paths on the learned potential PET-MAD (185 atoms): 7,410 s on 16 vCPUs (AMD EPYC).", "force constants on the learned potential PET-MAD, from which DFT's optimiser starts, 10 runs (184 to 185 atoms): 52 to 326 s each on 8 vCPUs (AMD EPYC, Intel Xeon).", "r²SCAN relaxations of forms, paths and saddles in the DFT code, 13 runs (184 to 185 atoms): 19 to 131 s each on one H100.", "r²SCAN single point, with a search for lower electronic states, in the DFT code, 14 runs (184 to 185 atoms): 49 to 73 s each on one H100.", "PBEsol stresses of the perfect crystal, for its lattice, in the DFT code (2 atoms): 13 s on 16 vCPUs (AMD EPYC).", "PBEsol single point, with a search for lower electronic states, in the DFT code, 6 runs (184 to 185 atoms): 30 to 50 s each on one H100.", "RPBE stresses of the perfect crystal, for its lattice, in the DFT code (2 atoms): 13 s on 16 vCPUs (AMD EPYC).", "RPBE single point, with a search for lower electronic states, in the DFT code, 6 runs (184 to 185 atoms): 32 to 36 s each on one H100.", "r²SCAN single point, with a search for lower electronic states, in the DFT code (184 atoms): 46 s on one H200.", "PBEsol single point, with a search for lower electronic states, in the DFT code (184 atoms): 31 s on one H200.", "RPBE single point, with a search for lower electronic states, in the DFT code (184 atoms): 31 s on one H200.", "r²SCAN relaxations of forms, paths and saddles in the DFT code, 3 runs (96 to 97 atoms): 325 to 997 s each on 8 vCPUs (AMD EPYC, Intel Xeon).", "r²SCAN single point, with a search for lower electronic states, in the DFT code, 4 runs (96 to 97 atoms): 584 to 987 s each on 8 vCPUs (AMD EPYC, Intel Xeon).", "PBEsol single point, with a search for lower electronic states, in the DFT code, 4 runs (96 to 97 atoms): 355 to 1,461 s each on 8 vCPUs (AMD EPYC, Intel Xeon).", "RPBE single point, with a search for lower electronic states, in the DFT code, 4 runs (96 to 97 atoms): 338 to 732 s each on 8 vCPUs (AMD EPYC, Intel Xeon)."]}